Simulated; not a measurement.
{"formula": "Fr5CuO2Te", "space_group": "P4/mmm", "property": "orbital make-up of the electronic states", "method": {"name": "r²SCAN+rVV10, with Löwdin's projections of the states", "program": "our DFT code", "known_error": "In our tests on 61 crystals, our DFT code and VASP agreed within 0.05 eV on a centre and 1 point on a share nine times in ten, but another choice of orbitals often changes a share by 10 to 60% of itself, and typically moves a centre by 0.1 eV, or by 0.3 for an early metal's d and 0.7 for a metal's p."}, "notes": ["Our DFT code projects the states on free atoms' orbitals, made orthogonal by Löwdin's method, and our own script averages over energy, so counts and shares are approximate.", "A shell's centre is the mean energy of the middle 80% of its filled states, over all its element's atoms, and its marks are the means around their 10% and 90% points. Its count includes its share of the bonds, so a formally empty shell has one too.", "What a shell has below the lowest energy that is counted, as in the 2s bands of N, O and F, is left out, so its count can be short.", "Energies are from the valence-band top, and states are counted down to −12 eV, or −17 for Te 5s. A shell may have gaps between its marks, so its centre is a mean and needn't be a level. Weight in a distant band can pull a mark far out, and the centre too.", "The shares of the highest filled and the lowest empty state are means over any states that are degenerate with them. Those within 0.3 eV can differ, since a flatter band nearby can outweigh that state.", "These states are calculated without spin–orbit coupling, which would split Te 5p.", "The remaining notes are on the crystal's structure and ground state.", "Nearly all the compounds of Fr from which the hull is built are copies of like elements' compounds, so a missing competing phase is likelier than usual.", "r²SCAN+rVV10 puts Cu's and Ag's filled d levels too high, so such a compound's gap is typically 0.6 to 1.1 eV too narrow, and can close."], "caution": "Some of these results are doubtful; see the notes after them.", "values": {"filled_shells": {"Cu 3d": {"electrons_per_atom": 9.5, "centre_eV": -2.0, "lower_mark_eV": -3.5, "upper_mark_eV": -0.3}, "O 2p": {"electrons_per_atom": 5.3, "centre_eV": -2.22, "lower_mark_eV": -4.3, "upper_mark_eV": -0.2}, "Te 5s": {"electrons_per_atom": 1.9, "centre_eV": -10.34, "lower_mark_eV": -10.6, "upper_mark_eV": -8.9}, "Te 5p": {"electrons_per_atom": 5.3, "centre_eV": -1.71, "lower_mark_eV": -2.0, "upper_mark_eV": -1.5}}, "shares_within_0.3_eV_of_the_valence_band_top_percent": {"O 2p": 56, "Cu 3d": 39, "the rest": 5}, "shares_within_0.3_eV_of_the_conduction_band_bottom_percent": {"Cu 3d": 6, "Te 5s": 4, "O 2p": 3, "Te 5p": 3, "the rest": 84}, "shares_of_the_highest_filled_state_percent": {"O 2p": 60, "Cu 3d": 36, "the rest": 4}, "shares_of_the_lowest_empty_state_percent": {"Cu 3d": 9, "Te 5s": 5, "O 2p": 3, "the rest": 83}}, "structure": {"cell": {"a": 6.039, "c": 9.607}, "sites": [["Fr", "1a", 0, 0, 0], ["Fr", "4i", 0, 0.5, 0.2762], ["Cu", "1b", 0, 0, 0.5], ["O", "2g", 0, 0, 0.3142], ["Te", "1c", 0.5, 0.5, 0]], "relaxed_in": "r²SCAN+rVV10", "starting_structure": "a guess, made by putting other elements into another crystal's structure, with its cell estimated from like compounds, by learned potentials and a fit to DFT's volumes"}, "ground_state": {"method": "r²SCAN+rVV10", "program": "our DFT code", "energy_above_hull_meV_per_atom": 0, "magnetic_order": "none"}, "notes_on_the_results": {"notes": ["The rest of the states lies in shells that aren't named, such as most elements' outer s, or in no orbital, as between the atoms. At the conduction-band bottom it is so large that the named shells are a poor description. Most metals' empty p shells aren't projected on, so their neighbours' counts and shares take in part of that weight."]}, "run_times": {"this_property": ["Our DFT code, r²SCAN+rVV10 single point with density of states (9 atoms, 75 k-points, 486-point k-mesh for the density of states): 28 s on 16 vCPUs (AMD EPYC)."]}}